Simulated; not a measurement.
{"material": "Fddd Ag₂SO₄(001) on P4/nmm LaOBr(001)", "family": "junctions of semiconductors and insulators", "design": {"substrate": "LaOBr", "film": "Ag2SO4", "fit": 1}, "method": "One abrupt interface between two stoichiometric slabs in vacuum, at 0 K, with the film strained to the substrate. Indices are on the axes of each space group's standard setting. Each crystal was relaxed beforehand in r²SCAN+rVV10 in VASP. The learned potential PET-MAD ranked its faces and endings, and with D3 chose the arrangement, and but for magnetic metals and some other magnets set the film's thinning and inner displacements and each slab's far face, which DFT holds as they are. r²SCAN+rVV10 in our DFT code (PAW, 480 eV, dipole correction) relaxed up to 6 Å on each side of the interface, and the same atoms of each slab alone, for up to three pairs of endings. The values are those of the pair with the highest work of separation less the cost of its two cuts, which is the potential's less what the bare slabs gain in DFT. Band edges are those of the unstrained bulk crystals in HSE06, plus any spin–orbit shift from r²SCAN in VASP, lined up by the atoms' potentials in each slab's middle, and followed to the interface along any field there.", "check_against_measurements": {"summary": "The valence offsets were compared with published measurements on 103 pairs, whatever face was measured, and the conduction offsets on 40, many of them derived from measured gaps. They were 0.91 and 0.93 eV off (root mean square). Half of the valence offsets were within 0.38 eV, but 19 missed by over 1 eV, and the worst by 3.9 eV. Sorted afterwards, those with a face that is said to be made neutral by a partly filled plane, or with a warning of a field, did no better than predicting no change, and those with a gap of over 6 eV were about 1.2 eV off. The work and the dipole are unchecked. About a fifth of the library was added after this comparison: most of its magnets, ordered alloys and semimetals, every crystal of over 24 atoms, and those with Pr, Nd or a noble gas.", "properties": {"valence offset": {"bar": "missed, with a mean error in a change of 0.92 eV, against a bar of 0.35 and 1.76 for predicting no change", "least_change_taken_as_resolved": "0.95 eV"}, "conduction offset": {"bar": "missed, with a mean error in a change of 0.70 eV, against a bar of 0.35 and 1.42 for predicting no change", "least_change_taken_as_resolved": "0.95 eV"}}}, "known_limit": "Our DFT code often warns that a k-mesh, which is shifted off Γ, lacks the crystal's symmetry. For 107 bulk crystals with that warning, the HSE06 gaps were within 0.1 eV of VASP's. Its effect on the slabs is untested.", "warnings": ["Nothing tests how far the two crystals would react in time, or whether this interface could be grown. Other faces, endings or oxygen contents can give very different values."], "substrate": {"formula": "LaOBr", "space_group": "P4/nmm", "lattice_lengths_A": [4.143, 4.143, 7.401], "face": "(001)", "cells_in_the_ending": 1, "outer_planes_before_relaxing": "Br, La at 1.5 Å, O₂ at 2.7 Å", "on_the_relaxed_bare_face": "each element's outermost atom lies at a depth of 0.0 Å for Br, 1.6 Å for La and 2.8 Å for O", "hse06_gap_eV": 5.02, "r2scan_rvv10_gap_without_spin_orbit_coupling_eV": 4.18, "spin_orbit_coupling_included": true, "bare_ionisation_energy_eV": 7.65, "bare_electron_affinity_eV": 2.63}, "film": {"formula": "Ag2SO4", "space_group": "Fddd", "lattice_lengths_A": [5.774, 10.155, 12.617], "face": "(001)", "cells_in_the_ending": 1, "outer_planes_before_relaxing": "O₂, Ag₂S at 0.9 Å, O₂ at 1.7 Å", "on_the_relaxed_bare_face": "each element's outermost atom lies at a depth of 0.0 Å for O, 0.8 Å for S and 0.8 Å for Ag", "note": "The lattice lengths are the unstrained crystal's, and the bare levels the strained film's.", "hse06_gap_eV": 3.16, "r2scan_rvv10_gap_without_spin_orbit_coupling_eV": 1.77, "spin_orbit_coupling_included": true, "bare_ionisation_energy_eV": 7.18, "bare_electron_affinity_eV": 4.02}, "fit": "3 cells of Ag₂SO₄(001) on 5 of LaOBr(001), with [110] along [110], in 85.8 Å² and 216 atoms; the film is strained by +0.5% and −2.9% in the plane and +1.6% along its normal", "values": {"valence_offset_eV": 0.7, "conduction_offset_eV": -1.16, "work_of_separation_J_per_m2": 0.44, "shortest_distance_across_A": 2.65, "interface_dipole_eV": 0.23, "alignment": "straddling (type I), with the lower conduction edge in Ag₂SO₄ and the higher valence edge in Ag₂SO₄"}, "standard_errors": {}, "definitions": {"valence_offset_eV": "The film's valence edge less the substrate's.", "conduction_offset_eV": "The film's conduction edge less the substrate's.", "work_of_separation_J_per_m2": "The energy to part the interface into two relaxed slabs, with the film still strained.", "shortest_distance_across_A": "The shortest distance between an atom of the substrate and one of the film.", "interface_dipole_eV": "How far joining raises the film's levels against the substrate's, from where a common vacuum level puts them."}, "search": ["the learned potential PET-MAD, with D3's dispersion, relaxed 32 placings, and has a work of separation of 0.47 J/m² for this one", "LaOBr ends, before relaxing and in one cell of its face, in Br, La at 1.5 Å, O₂ at 2.7 Å", "Ag₂SO₄ ends, before relaxing and in one cell of its face, in O₂, Ag₂S at 0.9 Å, O₂ at 1.7 Å"], "other_endings": [], "bonding": "shortest distance across 2.65 Å (O–La, the film's atom first); contacts within 1.17 times their covalent radii and 0.7 Å of both atoms' shortest: O–La 2.3 per nm² at 2.65–2.66 Å, Ag–Br 4.7 per nm² at 2.73–2.84 Å", "structure": {"cell_A": [[4.143, 4.143, 0.0], [-12.43, 8.287, 0.0], [0.0, 0.0, 53.76]], "symbols": "Br La O O La Br Br La O O La Br Br La O O La Br Br La O O La Br Br La O O La Br Br La O O La Br Br La O O La Br Br La O O La Br Br La O O La Br Br La O O La Br Br La O O La Br Br La O O La Br Br La O O La Br Br La O O La Br Br La O O La Br O O Ag Ag S O O O O Ag Ag S O O O O Ag Ag S O O O O Ag Ag S O O O O Ag Ag S O O O O Ag Ag S O O O O Ag Ag S O O O O Ag Ag S O O O O Ag Ag S O O O O Ag Ag S O O O O Ag Ag S O O O O Ag Ag S O O O O Ag Ag S O O O O Ag Ag S O O O O Ag Ag S O O O O Ag Ag S O O O O Ag Ag S O O O O Ag Ag S O O", "substrate_atoms": 90, "positions_from_the_learned_potential_A": [[-6.22, 8.29, 6.8], [-8.28, 10.36, 8.39], [-8.28, 8.29, 9.58], [-6.21, 10.36, 9.58], [-6.21, 8.29, 10.79], [-8.29, 10.36, 12.28], [-6.21, 8.29, 14.3], [-8.29, 10.36, 15.8], [-8.29, 8.29, 16.99], [-6.21, 10.36, 16.99], [-6.21, 8.29, 18.18], [-8.29, 10.36, 19.68], [-6.21, 8.29, 21.7], [-8.23, 10.32, 23.16], [-8.26, 8.3, 24.49], [-6.2, 10.36, 24.47], [-6.24, 8.32, 25.79], [-8.44, 10.73, 27.17], [-2.07, 4.15, 6.8], [-4.14, 6.22, 8.39], [-4.14, 4.15, 9.58], [-2.07, 6.22, 9.58], [-2.07, 4.15, 10.79], [-4.14, 6.21, 12.28], [-2.07, 4.14, 14.3], [-4.14, 6.21, 15.8], [-4.14, 4.14, 16.99], [-2.07, 6.21, 16.99], [-2.07, 4.14, 18.18], [-4.14, 6.21, 19.68], [-2.07, 4.14, 21.7], [-4.17, 6.24, 23.34], [-4.16, 4.13, 24.49], [-2.08, 6.22, 24.48], [-2.04, 4.09, 25.54], [-4.04, 6.14, 27.24], [-6.22, 4.15, 6.8], [-8.28, 6.22, 8.39], [-4.14, 8.29, 9.58], [-6.21, 6.22, 9.58], [-6.21, 4.15, 10.79], [-8.29, 6.21, 12.28], [-2.07, 8.29, 14.3], [-8.29, 6.21, 15.8], [-4.14, 8.29, 16.99], [-6.21, 6.21, 16.99], [-2.07, 8.29, 18.18], [-8.29, 6.21, 19.68], [-2.07, 8.29, 21.7], [-8.26, 6.19, 23.34], [-4.14, 8.29, 24.56], [-6.21, 6.21, 24.56], [-2.05, 8.26, 25.79], [-8.39, 6.29, 27.24], [-10.36, 8.29, 6.8], [0.0, 2.07, 8.39], [-12.42, 8.29, 9.58], [-10.35, 10.36, 9.58], [-10.36, 8.29, 10.79], [0.0, 2.07, 12.28], [-10.36, 8.29, 14.3], [0.0, 2.07, 15.8], [0.0, 0.0, 16.99], [2.07, 2.07, 16.99], [-10.36, 8.29, 18.18], [0.0, 2.07, 19.68], [-10.36, 8.29, 21.7], [-0.0, 2.07, 23.1], [-12.4, 8.27, 24.26], [-10.31, 10.34, 24.28], [-10.39, 8.34, 25.54], [0.0, 2.07, 26.74], [2.07, 4.15, 6.8], [0.0, 6.22, 8.39], [0.01, 4.15, 9.58], [-2.07, 2.07, 9.58], [2.07, 4.15, 10.79], [0.0, 6.21, 12.28], [2.07, 4.14, 14.3], [0.0, 6.21, 15.8], [0.0, 4.14, 16.99], [-2.07, 2.07, 16.99], [2.07, 4.14, 18.18], [0.0, 6.21, 19.68], [2.07, 4.14, 21.7], [-0.06, 6.25, 23.16], [-0.03, 4.16, 24.27], [-2.11, 2.09, 24.28], [2.07, 4.14, 25.4], [0.15, 5.84, 27.17], [-3.91, 3.27, 46.95], [-1.66, 2.29, 46.96], [-0.39, 0.51, 46.08], [-5.16, 5.06, 46.08], [-2.78, 2.78, 46.13], [-2.27, 3.89, 45.26], [0.86, 5.81, 45.25], [-0.57, 1.02, 43.68], [-4.98, 4.55, 43.68], [-2.43, 4.39, 42.85], [1.02, 5.32, 42.85], [-1.39, 7.62, 42.82], [-0.31, 7.07, 41.96], [-1.1, 2.64, 41.96], [0.98, 4.71, 40.45], [-2.38, 5.0, 40.45], [-1.03, 3.24, 39.61], [-0.37, 6.47, 39.61], [-3.46, 5.54, 39.59], [-1.52, 1.09, 38.73], [-4.03, 4.48, 38.72], [-1.26, 3.79, 37.27], [-0.14, 5.92, 37.28], [-1.75, 1.64, 36.39], [-3.79, 3.93, 36.39], [-6.23, 6.24, 36.41], [-5.14, 5.69, 35.55], [3.74, 4.02, 35.55], [-3.97, 3.26, 34.01], [-1.69, 2.42, 33.99], [-0.39, 0.41, 33.3], [-5.21, 5.12, 33.11], [-2.82, 2.86, 33.14], [-2.41, 4.01, 32.29], [0.87, 5.89, 32.26], [-0.47, 0.94, 31.02], [-5.64, 4.95, 30.6], [-1.9, 4.63, 29.83], [0.95, 5.3, 29.9], [-5.43, 3.75, 29.74], [-4.0, 3.46, 29.62], [-1.16, 2.53, 29.37], [1.62, 1.89, 46.95], [-8.56, 9.2, 46.96], [-7.3, 7.41, 46.08], [0.36, 3.68, 46.08], [-9.68, 9.69, 46.13], [-9.17, 10.8, 45.26], [-10.19, 8.57, 45.25], [-7.48, 7.92, 43.68], [0.54, 3.17, 43.68], [-9.34, 11.29, 42.85], [-10.03, 8.08, 42.85], [-0.01, 2.09, 42.82], [1.07, 1.55, 41.96], [-8.0, 9.54, 41.96], [-10.07, 7.47, 40.45], [3.14, 3.62, 40.45], [-7.93, 10.14, 39.61], [-11.42, 9.23, 39.61], [2.06, 4.16, 39.59], [-8.43, 7.99, 38.73], [1.5, 3.1, 38.72], [-8.17, 10.69, 37.27], [-11.19, 8.69, 37.28], [-8.66, 8.54, 36.39], [1.73, 2.55, 36.39], [-0.7, 4.86, 36.41], [0.38, 4.31, 35.55], [-7.31, 6.78, 35.55], [1.67, 1.76, 33.99], [-8.47, 9.22, 34.01], [-7.25, 7.35, 33.11], [0.37, 3.78, 33.3], [-9.62, 9.61, 33.13], [-9.18, 10.72, 32.26], [-10.03, 8.45, 32.3], [-6.79, 7.51, 30.61], [0.44, 3.24, 31.03], [-9.25, 11.3, 29.89], [-10.55, 7.84, 29.84], [-0.01, 2.09, 30.21], [1.16, 1.65, 29.39], [-8.44, 8.99, 29.63], [-5.29, 8.8, 46.95], [-3.04, 7.81, 46.96], [-1.78, 6.03, 46.08], [-6.54, 10.58, 46.08], [-4.16, 8.3, 46.13], [-7.79, 5.27, 45.26], [-4.67, 7.19, 45.25], [-1.95, 6.54, 43.68], [-6.36, 10.07, 43.68], [-7.95, 5.77, 42.85], [-4.51, 6.7, 42.85], [-6.92, 9.0, 42.82], [-5.83, 8.46, 41.96], [-2.48, 8.16, 41.96], [-4.54, 6.09, 40.45], [-7.91, 6.38, 40.45], [-6.55, 4.62, 39.61], [-5.9, 7.85, 39.61], [-8.99, 6.92, 39.59], [-2.9, 6.61, 38.73], [-5.41, 10.0, 38.72], [-6.79, 5.17, 37.27], [-5.66, 7.3, 37.28], [-3.13, 7.16, 36.39], [-5.17, 9.45, 36.39], [-7.61, 11.76, 36.41], [-6.52, 11.22, 35.55], [-1.79, 5.4, 35.55], [-5.33, 8.59, 34.05], [-2.96, 8.03, 34.05], [-1.76, 6.06, 33.13], [-6.55, 10.55, 33.13], [-4.15, 8.3, 33.19], [-3.89, 9.48, 32.32], [-4.41, 7.13, 32.33], [-1.99, 6.75, 30.42], [-6.3, 9.85, 30.41], [-8.0, 5.56, 29.9], [-4.43, 6.9, 29.9], [-7.01, 8.7, 29.74], [-6.37, 8.45, 28.42], [-1.92, 8.13, 28.42]], "relaxed_positions_A": [[-6.22, 8.29, 6.8], [-8.28, 10.36, 8.39], [-8.28, 8.29, 9.58], [-6.21, 10.36, 9.58], [-6.21, 8.29, 10.79], [-8.29, 10.36, 12.28], [-6.21, 8.29, 14.3], [-8.29, 10.36, 15.8], [-8.29, 8.29, 16.99], [-6.21, 10.36, 16.99], [-6.21, 8.29, 18.18], [-8.29, 10.36, 19.68], [-6.21, 8.29, 21.7], [-8.23, 10.32, 23.15], [-8.26, 8.29, 24.48], [-6.21, 10.35, 24.47], [-6.24, 8.32, 25.79], [-8.45, 10.73, 27.18], [-2.07, 4.15, 6.8], [-4.14, 6.22, 8.39], [-4.14, 4.15, 9.58], [-2.07, 6.22, 9.58], [-2.07, 4.15, 10.79], [-4.14, 6.21, 12.28], [-2.07, 4.14, 14.3], [-4.14, 6.21, 15.8], [-4.14, 4.14, 16.99], [-2.07, 6.21, 16.99], [-2.07, 4.14, 18.18], [-4.14, 6.21, 19.68], [-2.07, 4.14, 21.7], [-4.17, 6.24, 23.34], [-4.17, 4.14, 24.49], [-2.08, 6.23, 24.47], [-2.03, 4.1, 25.52], [-4.04, 6.14, 27.26], [-6.22, 4.15, 6.8], [-8.28, 6.22, 8.39], [-4.14, 8.29, 9.58], [-6.21, 6.22, 9.58], [-6.21, 4.15, 10.79], [-8.29, 6.21, 12.28], [-2.07, 8.29, 14.3], [-8.29, 6.21, 15.8], [-4.14, 8.29, 16.99], [-6.21, 6.21, 16.99], [-2.07, 8.29, 18.18], [-8.29, 6.21, 19.68], [-2.07, 8.29, 21.7], [-8.25, 6.19, 23.34], [-4.14, 8.29, 24.57], [-6.22, 6.22, 24.58], [-2.04, 8.26, 25.79], [-8.39, 6.29, 27.26], [-10.36, 8.29, 6.8], [0.0, 2.07, 8.39], [-12.42, 8.29, 9.58], [-10.35, 10.36, 9.58], [-10.36, 8.29, 10.79], [0.0, 2.07, 12.28], [-10.36, 8.29, 14.3], [0.0, 2.07, 15.8], [0.0, 0.0, 16.99], [2.07, 2.07, 16.99], [-10.36, 8.29, 18.18], [0.0, 2.07, 19.68], [-10.36, 8.29, 21.7], [-0.0, 2.07, 23.08], [-12.4, 8.27, 24.24], [-10.32, 10.34, 24.26], [-10.4, 8.33, 25.52], [0.0, 2.07, 26.73], [2.07, 4.15, 6.8], [0.0, 6.22, 8.39], [0.01, 4.15, 9.58], [-2.07, 2.07, 9.58], [2.07, 4.15, 10.79], [0.0, 6.21, 12.28], [2.07, 4.14, 14.3], [0.0, 6.21, 15.8], [0.0, 4.14, 16.99], [-2.07, 2.07, 16.99], [2.07, 4.14, 18.18], [0.0, 6.21, 19.68], [2.07, 4.14, 21.7], [-0.05, 6.26, 23.15], [-0.03, 4.17, 24.25], [-2.11, 2.09, 24.26], [2.07, 4.14, 25.38], [0.16, 5.84, 27.19], [-3.9, 3.27, 46.87], [-1.65, 2.29, 46.88], [-0.39, 0.5, 46.0], [-5.16, 5.06, 46.0], [-2.77, 2.78, 46.05], [-2.26, 3.89, 45.18], [0.86, 5.81, 45.17], [-0.56, 1.02, 43.6], [-4.98, 4.54, 43.6], [-2.42, 4.38, 42.77], [1.02, 5.32, 42.77], [-1.39, 7.61, 42.74], [-0.3, 7.07, 41.88], [-1.09, 2.63, 41.88], [0.99, 4.71, 40.37], [-2.38, 5.0, 40.37], [-1.02, 3.23, 39.53], [-0.37, 6.47, 39.54], [-3.46, 5.54, 39.51], [-1.52, 1.08, 38.65], [-4.02, 4.47, 38.64], [-1.26, 3.78, 37.19], [-0.13, 5.92, 37.2], [-1.75, 1.63, 36.31], [-3.79, 3.93, 36.31], [-6.22, 6.23, 36.33], [-5.14, 5.69, 35.47], [3.74, 4.01, 35.47], [-3.97, 3.26, 33.97], [-1.7, 2.41, 33.97], [-0.38, 0.42, 33.26], [-5.21, 5.1, 33.05], [-2.82, 2.86, 33.1], [-2.4, 4.01, 32.27], [0.88, 5.89, 32.22], [-0.47, 0.93, 31.03], [-5.67, 4.94, 30.61], [-1.92, 4.62, 29.8], [0.96, 5.28, 29.85], [-5.43, 3.74, 29.77], [-3.99, 3.45, 29.69], [-1.17, 2.52, 29.38], [1.62, 1.89, 46.87], [-8.56, 9.19, 46.88], [-7.29, 7.41, 46.0], [0.37, 3.67, 46.0], [-9.68, 9.68, 46.05], [-9.17, 10.79, 45.18], [-10.19, 8.57, 45.17], [-7.47, 7.92, 43.6], [0.55, 3.16, 43.6], [-9.33, 11.29, 42.77], [-10.02, 8.08, 42.77], [-0.01, 2.09, 42.74], [1.08, 1.55, 41.88], [-8.0, 9.54, 41.88], [-10.06, 7.47, 40.37], [3.15, 3.62, 40.37], [-7.93, 10.14, 39.53], [-11.42, 9.23, 39.54], [2.07, 4.16, 39.51], [-8.42, 7.99, 38.65], [1.5, 3.09, 38.64], [-8.16, 10.69, 37.19], [-11.18, 8.68, 37.2], [-8.65, 8.54, 36.31], [1.74, 2.54, 36.31], [-0.7, 4.85, 36.33], [0.39, 4.31, 35.47], [-7.31, 6.78, 35.47], [1.68, 1.77, 33.97], [-8.47, 9.21, 33.97], [-7.24, 7.36, 33.05], [0.36, 3.76, 33.26], [-9.62, 9.6, 33.1], [-9.18, 10.71, 32.22], [-10.05, 8.45, 32.27], [-6.77, 7.52, 30.62], [0.44, 3.24, 31.03], [-9.26, 11.31, 29.84], [-10.52, 7.84, 29.8], [-0.01, 2.09, 30.21], [1.16, 1.65, 29.39], [-8.45, 9.0, 29.69], [-5.28, 8.79, 46.87], [-3.03, 7.81, 46.88], [-1.77, 6.03, 46.0], [-6.54, 10.58, 46.0], [-4.15, 8.3, 46.05], [-7.79, 5.27, 45.18], [-4.66, 7.19, 45.17], [-1.95, 6.54, 43.6], [-6.36, 10.07, 43.6], [-7.95, 5.76, 42.77], [-4.5, 6.7, 42.77], [-6.91, 8.99, 42.74], [-5.83, 8.45, 41.88], [-2.47, 8.16, 41.88], [-4.54, 6.09, 40.37], [-7.9, 6.38, 40.37], [-6.55, 4.61, 39.53], [-5.89, 7.85, 39.54], [-8.98, 6.92, 39.51], [-2.9, 6.61, 38.65], [-5.4, 10.0, 38.64], [-6.78, 5.16, 37.19], [-5.66, 7.3, 37.2], [-3.13, 7.16, 36.31], [-5.17, 9.45, 36.31], [-7.6, 11.76, 36.33], [-6.52, 11.21, 35.47], [-1.78, 5.39, 35.47], [-5.34, 8.57, 34.0], [-2.96, 8.04, 34.0], [-1.74, 6.08, 33.05], [-6.56, 10.52, 33.06], [-4.15, 8.3, 33.14], [-3.91, 9.48, 32.27], [-4.39, 7.12, 32.27], [-2.0, 6.73, 30.43], [-6.3, 9.86, 30.43], [-8.0, 5.58, 29.87], [-4.44, 6.87, 29.86], [-7.01, 8.71, 29.77], [-6.41, 8.48, 28.44], [-1.89, 8.11, 28.43]], "largest_force_eV_per_A": 0.044}, "run_times": ["structure search with the learned potential PET-MAD and D3 (216 atoms): 839 s on 16 vCPUs (AMD EPYC).", "r²SCAN+rVV10 potentials and edges of a bulk crystal in our DFT code, 2 runs (6 to 14 atoms): 7 to 14 s each on 16 vCPUs (AMD EPYC, Intel Xeon).", "HSE06 band edges of a bulk crystal in our DFT code, 2 runs (6 to 14 atoms): 6 to 24 s each on 16 vCPUs (AMD EPYC).", "r²SCAN+rVV10 relaxation of a slab in our DFT code, 3 runs (90 to 216 atoms): 194 to 1,124 s each on 16 vCPUs (Intel Xeon).", "r²SCAN+rVV10 single point of a slab in our DFT code, 3 runs (90 to 216 atoms): 100 to 338 s each on 16 vCPUs (Intel Xeon)."]}